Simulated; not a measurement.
{"subject": "a clean grain boundary", "material": "MoSi2 (C11b)", "boundary": "(221)[1-10] symmetric tilt boundary", "method": "Plane-wave PAW DFT in our DFT code, at 0 K, without vibrations or spin–orbit coupling. The cell is a periodic bicrystal of 138 atoms, with two equivalent boundaries about 13 Å apart. r²SCAN relaxed its atoms (to 0.01 eV/Å, from a shaken start in place of the program's test for saddles) and its third vector, with the other two held at r²SCAN's bulk lattice. The boundary's energy is the bicrystal's excess over the perfect crystal, on the same k-points in the plane. The work of separation is the energy to part one boundary into two faces in the same repeat, so it has no plastic work and no larger reconstruction. The faces are as the cut leaves them, and may keep part of the boundary. r²SCAN relaxed the faces on a coarser mesh, and their energy is on the bicrystal's. The values in PBEsol and RPBE are single points on r²SCAN's structures, scaled evenly to each method's own bulk volume. The bicrystal's mesh has 56 k-points, a Gaussian smearing of 0.15 eV is extrapolated to none, and the smooth cutoff's middle is 450 eV in r²SCAN, 450 eV in PBEsol and 450 eV in RPBE. The search for lower electronic states was on for these energies.", "search": "Potentials only proposed the structures. 888 trials, many with annealing, varied the grains' slide and the boundary's number of atoms, in one coincidence cell alone, at the crystal's own composition. Most ran on the learned potential NEP89, and the learned potential PET-MAD ranked the best. The first two searches, which were independent, ended on the same energy. r²SCAN relaxed 4 candidates, and this is the lowest that ended soundly, or the simplest within 0.003 J/m² plus 0.7% of it. The cut is the weakest that the potential found among 111 flat and wavy ones, with the two weakest compared in r²SCAN.", "lab_check": "Our energies of conducting compounds' boundaries have no lab check, as we found no usable measurement.", "our_tests": "These are of samples from all our crystals. Of 62 boundaries searched again, about three times as long and from other seeds, 4 fell by 3 to 5% in energy and no other by over 1%. In 30, grains 1.7 times as thick changed the energy by 1.3% on average (at most 6.5%), and the excess volume by 0.03 Å (10% of its mean). Relaxing 13 again, with no symmetry and the program's own tolerances and test for saddles, left 12 within 0.5%, while one grain of the other transformed. On six, VASP's r²SCAN was within 3% of our DFT code's in the work of separation, and in the energy within 4%, or 0.003 J/m² for a twin of 0.02.", "doubts": ["Its work of separation is an upper bound, as a larger repeat or a further search may find a weaker cut."], "geometry": {"relation": "The upper grain is the lower one turned by 180° about the boundary's normal.", "disorientation_deg": 16, "lower_grain's_directions": {"x": "[1-10]", "y": "[11-4]"}, "r²SCAN_lattice_constants_A": [3.202, 3.202, 7.818], "in_series": ["symmetric tilt about [1-10], at 164° (the tilt angle, which is 0° on (001))", "twins by 180° about the boundary's normal"]}, "boundary_energy_J_m2": {"r²SCAN": 1.814, "PBEsol": 1.768, "RPBE": 1.602}, "work_of_separation_J_m2": {"r²SCAN": 3.06, "PBEsol": 3.44, "RPBE": 2.67}, "agreement": "The methods agree on the sign of the boundary's energy, and span 12% of r²SCAN's value. The methods agree on the sign of the work of separation, and span 25% of r²SCAN's value.", "r²SCAN_form": {"about": "A bond joins unlike atoms within 3.28 Å, so any between like atoms go uncounted. An atom is disturbed if its nearest shells, of twelve or more atoms, lie, as a root mean square, over a tenth of the shortest bond from their places in either grain. A hole's radius is the distance from its middle to the nearest nucleus. Counts are for one boundary.", "excess_volume_A3_per_A2": 0.19, "repeat_in_coincidence_cells": 1, "repeat's_area_A2": 71.5, "the_boundary's_plane_is": "no mirror or glide plane", "disturbed_atoms_per_nm2": 37.7, "net_bonds_missing_per_nm2": 8.4, "bonds_cut_in_separation_per_nm2": 19.6, "shortest_distances_A": {"bicrystal": {"Mo–Mo": 2.96, "Mo–Si": 2.39, "Si–Si": 2.36}, "bulk": {"Mo–Mo": 3.2, "Mo–Si": 2.6, "Si–Si": 2.58}}, "roomiest_hole's_radius_A": {"bicrystal": 2.07, "bulk": 1.73}}, "r²SCAN_sites": {"about": "The 12 most disturbed of the boundary's unlike sites, and then the bulk's.", "columns": ["element", "height_over_the_boundary_A", "in_each_repeat", "bonds", "shortest_bond_A", "mean_bond_A", "voronoi_volume_A3", "bader_charge_e"], "rows": [["Mo", -0.22, 1, 7, 2.41, 2.48, 13.8, 0.12], ["Si", 0.84, 1, 3, 2.39, 2.45, 12.9, -0.11], ["Si", -1.11, 1, 4, 2.59, 2.71, 16.4, -0.09], ["Si", -0.21, 1, 5, 2.5, 2.57, 13.4, -0.09], ["Si", -0.29, 1, 5, 2.56, 2.78, 15.4, -0.04], ["Si", 0.82, 1, 4, 2.44, 2.53, 12.9, -0.08], ["Mo", -1.39, 1, 10, 2.57, 2.67, 14.6, 0.26], ["Mo", -1.19, 1, 10, 2.41, 2.59, 12.8, 0.06], ["Mo", -0.27, 1, 10, 2.56, 2.68, 14.7, 0.27], ["Si", -2.06, 1, 5, 2.43, 2.58, 13.8, -0.13], ["Mo", 1.39, 1, 9, 2.54, 2.61, 14.3, 0.22], ["Mo", 0.89, 1, 10, 2.55, 2.6, 13.1, 0.15], ["Mo", "bulk", null, 10, 2.6, 2.61, 13.3, 0.16], ["Si", "bulk", null, 5, 2.6, 2.61, 13.4, -0.08]]}, "r²SCAN_other_forms": [{"repeat_in_coincidence_cells": 1, "boundary_energy_J_m2": 1.824, "excess_volume_A3_per_A2": 0.22}, {"repeat_in_coincidence_cells": 1, "boundary_energy_J_m2": 2.191, "excess_volume_A3_per_A2": 0.28}], "r²SCAN_structure": {"about": "The relaxed bicrystal, in Cartesian Å. One boundary lies at z = 13.07, and the other at about 0.", "cell": [[4.528, 0.0, 0.0], [-2.264, 15.799, 0.0], [0.0, 0.0, 26.14]], "atoms": ["Si 2.78 7.42 0.82", "Si 0.63 8.68 0.84", "Mo 0.58 6.14 0.89", "Si 2.82 4.83 0.96", "Si 0.53 3.55 1.02", "Mo 2.82 2.33 1.39", "Si 0.48 1.04 1.64", "Si 0.64 15.50 1.88", "Mo -1.69 14.12 1.97", "Si 0.56 12.85 2.07", "Si 2.84 11.55 2.17", "Mo 0.52 10.34 2.57", "Si 2.79 9.07 2.74", "Si 0.55 7.69 3.04", "Mo 2.82 6.45 3.12", "Si 0.56 5.14 3.26", "Si 2.82 3.86 3.43", "Mo 0.55 2.59 3.63", "Si 2.81 1.33 3.81", "Si -1.71 15.77 4.00", "Mo 0.56 14.50 4.19", "Si -1.71 13.20 4.35", "Si 0.55 11.92 4.59", "Mo 2.82 10.63 4.77", "Si 0.56 9.38 4.98", "Si 2.81 8.04 5.16", "Mo 0.55 6.75 5.36", "Si 2.81 5.48 5.53", "Si 0.55 4.17 5.71", "Mo 2.82 2.90 5.87", "Si 0.55 1.62 6.04", "Si 2.82 0.29 6.23", "Mo -1.71 14.82 6.43", "Si 0.56 13.54 6.64", "Si -1.71 12.23 6.83", "Mo 0.55 10.96 7.01", "Si 2.82 9.70 7.22", "Si 0.55 8.37 7.39", "Mo 2.81 7.08 7.58", "Si 0.55 5.80 7.77", "Si 2.81 4.48 7.95", "Mo 0.55 3.22 8.12", "Si 2.82 1.95 8.30", "Si 0.56 0.63 8.46", "Mo 0.56 15.14 8.64", "Si -1.70 13.84 8.89", "Si 0.56 12.54 9.14", "Mo 2.82 11.26 9.25", "Si 0.55 10.04 9.46", "Si 2.81 8.72 9.59", "Mo 0.54 7.40 9.81", "Si 2.79 6.08 9.99", "Si 0.55 4.76 10.21", "Mo 2.81 3.54 10.39", "Si 0.55 2.26 10.58", "Si 2.83 0.97 10.62", "Mo -1.70 15.51 10.79", "Si 0.62 14.14 11.01", "Mo 0.56 11.65 11.68", "Si 2.84 10.39 11.73", "Si 0.51 9.06 11.76", "Mo 2.80 7.70 11.88", "Si -1.60 13.20 11.96", "Si 0.37 6.32 12.09", "Si 2.77 5.08 12.78", "Mo 0.55 3.80 12.80", "Si 2.77 2.43 12.83", "Mo 0.50 15.71 12.85", "Si 0.57 1.11 12.86", "Si -0.52 8.38 13.89", "Si 1.64 7.12 13.91", "Mo 1.69 9.66 13.96", "Si -0.56 10.97 14.03", "Si 1.73 12.25 14.09", "Mo -0.56 13.47 14.46", "Si 1.78 14.76 14.71", "Si 1.63 0.30 14.95", "Mo 3.95 1.68 15.04", "Si 1.70 2.95 15.14", "Si -0.58 4.25 15.24", "Mo 1.74 5.46 15.64", "Si -0.52 6.73 15.81", "Si 1.72 8.11 16.11", "Mo -0.55 9.35 16.19", "Si 1.71 10.66 16.33", "Si -0.56 11.94 16.50", "Mo 1.71 13.21 16.70", "Si -0.55 14.47 16.88", "Si 3.98 0.03 17.07", "Mo 1.71 1.30 17.26", "Si 3.98 2.60 17.42", "Si 1.71 3.87 17.66", "Mo -0.55 5.17 17.84", "Si 1.71 6.42 18.05", "Si -0.55 7.76 18.23", "Mo 1.71 9.05 18.43", "Si -0.55 10.32 18.60", "Si 1.71 11.63 18.78", "Mo -0.55 12.90 18.94", "Si 1.71 14.18 19.11", "Si -0.56 15.51 19.30", "Mo 3.97 0.98 19.50", "Si 1.71 2.26 19.71", "Si 3.97 3.57 19.90", "Mo 1.71 4.84 20.08", "Si -0.55 6.10 20.29", "Si 1.72 7.43 20.46", "Mo -0.55 8.72 20.65", "Si 1.72 10.00 20.84", "Si -0.55 11.31 21.02", "Mo 1.71 12.58 21.18", "Si -0.55 13.85 21.37", "Si 1.71 15.17 21.53", "Mo 1.70 0.66 21.71", "Si 3.96 1.96 21.96", "Si 1.70 3.26 22.21", "Mo -0.55 4.54 22.32", "Si 1.71 5.76 22.53", "Si -0.54 7.08 22.66", "Mo 1.73 8.39 22.88", "Si -0.52 9.72 23.06", "Si 1.72 11.04 23.28", "Mo -0.55 12.26 23.46", "Si 1.71 13.54 23.65", "Si -0.56 14.83 23.69", "Mo 3.96 0.29 23.86", "Si 1.64 1.66 24.08", "Mo 1.71 4.15 24.75", "Si -0.57 5.41 24.80", "Si 1.76 6.74 24.83", "Mo -0.54 8.10 24.95", "Si 3.86 2.60 25.03", "Si 1.90 9.48 25.16", "Si -0.51 10.72 25.85", "Mo 1.71 12.00 25.87", "Si -0.51 13.37 25.90", "Mo 1.77 0.09 25.92", "Si 1.70 14.69 25.93"]}, "notes_on_the_results": {"doubts": ["In r²SCAN and RPBE the cleaved cell is spin-polarised."]}, "run_times": ["search for the boundary's low forms, on the learned potential NEP89 (in LAMMPS) and the learned potential PET-MAD, 2 runs: 507 to 520 s each on 16 vCPUs (Intel Xeon).", "r²SCAN relaxation of the bulk, in our DFT code (3 atoms): 138 s on 16 vCPUs (AMD EPYC).", "r²SCAN relaxation of one form of the boundary, with single points of it and of the perfect crystal, in our DFT code, 4 runs (132 to 144 atoms): 246 to 486 s each on 32 vCPUs (AMD EPYC, Intel Xeon).", "r²SCAN single points of the bicrystal and the perfect crystal, in our DFT code, 3 runs (132 to 144 atoms): 726 to 1,680 s each on 32 vCPUs (AMD EPYC, Intel Xeon).", "search for the weakest cut, on the learned potential PET-MAD (138 atoms): 98 s on 16 vCPUs (Intel Xeon).", "r²SCAN relaxation and single point of the cleaved cell, in our DFT code, 2 runs (138 atoms): 930 to 2,243 s each on 32 vCPUs (AMD EPYC).", "PBEsol relaxation of the bulk, in our DFT code (3 atoms): 99 s on 16 vCPUs (AMD EPYC).", "PBEsol single points of the bicrystal and the perfect crystal, in our DFT code (138 atoms): 460 s on 32 vCPUs (AMD EPYC).", "PBEsol single point of the cleaved cell, in our DFT code (138 atoms): 449 s on 32 vCPUs (AMD EPYC).", "RPBE relaxation of the bulk, in our DFT code (3 atoms): 151 s on 16 vCPUs (AMD EPYC).", "RPBE single points of the bicrystal and the perfect crystal, in our DFT code (138 atoms): 407 s on 32 vCPUs (AMD EPYC).", "RPBE single point of the cleaved cell, in our DFT code (138 atoms): 362 s on 32 vCPUs (AMD EPYC)."]}